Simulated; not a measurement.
{"series": "The Frank partial of interstitial type, in its lowest form found, in diamond-cubic and zinc-blende crystals", "what_changes": "the host", "about": "These values are gathered from the members' own records, and the series may have further members that aren't given here. A pair of members is compared in the methods that have both. The methods disagree on it if two put it in opposite orders, each by more than any stated margin, and it's otherwise too close to tell if one is within that margin. Signs are counted likewise. A percentage is null where the mean size is within the margin. Agreement between methods doesn't show that they're right.", "quantities": [{"quantity": "the excess energy in that array, in eV for each Å of line", "methods_and_checks": ["Plane-wave PAW DFT, on periodic arrays of dislocations 1 to 4 nm apart. r²SCAN relaxed the structures, and the other methods are single points. This kind of calculation missed its check against measurements. Only 4 of 11 HSE06 level depths were within a factor of 1.5 (median error 61%), and those of partials in CdTe, ZnSe and GaN, which charge each other in these cells, were 680–850% too deep. r²SCAN matched 9 of 11 imaged forms, no better than guessing, missing AlN's edge and GaN's mixed core. Two spacings in CdTe were 1% and 11% too wide. Energies and bond lengths are unchecked."], "members": [{"member": "diamond", "r²SCAN": 3.856, "HSE06": 3.919, "dielectric-dependent r²SCAN hybrid": 3.989}, {"member": "c-BN", "note": "In r²SCAN this cell has little or no gap, so its energy and structure may depend on the few k-points along the line, and a hybrid's gap or moments there can be false. The DFT code warned of uncompensated_moments in r²SCAN.", "r²SCAN": 3.962, "HSE06": 4.039, "dielectric-dependent r²SCAN hybrid": 4.147}, {"member": "3C-SiC", "note": "In r²SCAN this cell has little or no gap, so its energy and structure may depend on the few k-points along the line, and a hybrid's gap or moments there can be false. The DFT code warned of gap_may_close in HSE06 and the dielectric-dependent r²SCAN hybrid.", "r²SCAN": 2.628, "HSE06": 2.63, "dielectric-dependent r²SCAN hybrid": 2.722}, {"member": "BP", "note": "In r²SCAN this cell has little or no gap, so its energy and structure may depend on the few k-points along the line, and a hybrid's gap or moments there can be false. The DFT code warned of unconfirmed_nonmagnetic_state in r²SCAN.", "r²SCAN": 2.221, "HSE06": 2.26, "dielectric-dependent r²SCAN hybrid": 2.29}, {"member": "BAs", "note": "In r²SCAN this cell has little or no gap, so its energy and structure may depend on the few k-points along the line, and a hybrid's gap or moments there can be false.", "r²SCAN": 1.911, "HSE06": 1.959, "dielectric-dependent r²SCAN hybrid": 1.982}, {"member": "ZnS", "r²SCAN": 1.055, "HSE06": 1.041, "dielectric-dependent r²SCAN hybrid": 1.088}, {"member": "Si", "r²SCAN": 1.09, "HSE06": 1.091, "dielectric-dependent r²SCAN hybrid": 1.117}, {"member": "GaP", "note": "In r²SCAN this cell has little or no gap, so its energy and structure may depend on the few k-points along the line, and a hybrid's gap or moments there can be false. A core is split or spread over 7 Å, so its parts lie nearer to the other dislocation than its middle does, and its energy depends on this cell more than a compact one's.", "r²SCAN": 1.089, "HSE06": 1.088, "dielectric-dependent r²SCAN hybrid": 1.13}, {"member": "AlP", "r²SCAN": 1.206, "HSE06": 1.188, "dielectric-dependent r²SCAN hybrid": 1.242}, {"member": "ZnSe", "r²SCAN": 0.911, "HSE06": 0.909, "dielectric-dependent r²SCAN hybrid": 0.948}, {"member": "GaAs", "note": "In r²SCAN this cell has little or no gap, so its energy and structure may depend on the few k-points along the line, and a hybrid's gap or moments there can be false. The DFT code warned of uneven_filling in the dielectric-dependent r²SCAN hybrid.", "r²SCAN": 1.063, "HSE06": 1.077, "dielectric-dependent r²SCAN hybrid": 1.108}, {"member": "Ge", "note": "In r²SCAN this cell has little or no gap, so its energy and structure may depend on the few k-points along the line, and a hybrid's gap or moments there can be false. The DFT code warned of gap_may_close in the dielectric-dependent r²SCAN hybrid.", "r²SCAN": 0.947, "HSE06": 0.957, "dielectric-dependent r²SCAN hybrid": 0.973}, {"member": "AlAs", "note": "In r²SCAN this cell has little or no gap, so its energy and structure may depend on the few k-points along the line, and a hybrid's gap or moments there can be false. A core is split or spread over 7 Å, so its parts lie nearer to the other dislocation than its middle does, and its energy depends on this cell more than a compact one's.", "r²SCAN": 1.039, "HSE06": 1.016, "dielectric-dependent r²SCAN hybrid": 1.073}, {"member": "InP", "note": "In r²SCAN this cell has little or no gap, so its energy and structure may depend on the few k-points along the line, and a hybrid's gap or moments there can be false.", "r²SCAN": 0.855, "HSE06": 0.878, "dielectric-dependent r²SCAN hybrid": 0.891}, {"member": "InAs", "note": "In r²SCAN this cell has little or no gap, so its energy and structure may depend on the few k-points along the line, and a hybrid's gap or moments there can be false.", "r²SCAN": 0.78, "HSE06": 0.8, "LAK": 0.833}, {"member": "ZnTe", "r²SCAN": 0.773, "HSE06": 0.769, "dielectric-dependent r²SCAN hybrid": 0.799}, {"member": "GaSb", "note": "In r²SCAN this cell has little or no gap, so its energy and structure may depend on the few k-points along the line, and a hybrid's gap or moments there can be false. The DFT code warned of gap_may_close in the dielectric-dependent r²SCAN hybrid.", "r²SCAN": 0.836, "HSE06": 0.856, "dielectric-dependent r²SCAN hybrid": 0.869}, {"member": "AlSb", "note": "A core is split or spread over 8 Å, so its parts lie nearer to the other dislocation than its middle does, and its energy depends on this cell more than a compact one's.", "r²SCAN": 0.825, "HSE06": 0.823, "dielectric-dependent r²SCAN hybrid": 0.853}, {"member": "CdTe", "r²SCAN": 0.561, "HSE06": 0.582, "dielectric-dependent r²SCAN hybrid": 0.589}], "agreement": {"margin": 0.005, "all methods": {"on_each_member's_sign": {"agree": 19, "disagree": 0}, "on_each_pair's_order": {"agree": 170, "disagree": 0, "too_close_to_tell": 1}}, "HSE06 against r²SCAN": {"on_each_member's_sign": {"agree": 19, "disagree": 0}, "on_each_pair's_order": {"agree": 170, "disagree": 0, "too_close_to_tell": 1}, "mean_difference": 0.0144, "mean_absolute_difference_as_percent_of_the_mean_size": 1.5, "mean_absolute_difference_in_changes_between_members_as_percent_of_their_mean_size": 3.1}, "dielectric-dependent r²SCAN hybrid against r²SCAN": {"on_each_member's_sign": {"agree": 18, "disagree": 0}, "on_each_pair's_order": {"agree": 152, "disagree": 0, "too_close_to_tell": 1}, "mean_difference": 0.0546, "mean_absolute_difference_as_percent_of_the_mean_size": 3.7, "mean_absolute_difference_in_changes_between_members_as_percent_of_their_mean_size": 4.0}}}, {"quantity": "how far the array's Kohn–Sham gap lies below the crystal's, in eV", "methods_and_checks": ["Plane-wave PAW DFT, on periodic arrays of dislocations 1 to 4 nm apart. r²SCAN relaxed the structures, and the other methods are single points. This kind of calculation missed its check against measurements. Only 4 of 11 HSE06 level depths were within a factor of 1.5 (median error 61%), and those of partials in CdTe, ZnSe and GaN, which charge each other in these cells, were 680–850% too deep. r²SCAN matched 9 of 11 imaged forms, no better than guessing, missing AlN's edge and GaN's mixed core. Two spacings in CdTe were 1% and 11% too wide. Energies and bond lengths are unchecked."], "members": [{"member": "diamond", "r²SCAN": 1.22, "HSE06": 1.2, "dielectric-dependent r²SCAN hybrid": 1.22}, {"member": "c-BN", "note": "In r²SCAN this cell has little or no gap, so its energy and structure may depend on the few k-points along the line, and a hybrid's gap or moments there can be false. The DFT code warned of uncompensated_moments in r²SCAN.", "r²SCAN": 5.0, "HSE06": 4.89, "dielectric-dependent r²SCAN hybrid": 4.91}, {"member": "3C-SiC", "note": "In r²SCAN this cell has little or no gap, so its energy and structure may depend on the few k-points along the line, and a hybrid's gap or moments there can be false. The DFT code warned of gap_may_close in HSE06 and the dielectric-dependent r²SCAN hybrid.", "r²SCAN": 1.72, "HSE06": 2.06, "dielectric-dependent r²SCAN hybrid": 2.28}, {"member": "BP", "note": "In r²SCAN this cell has little or no gap, so its energy and structure may depend on the few k-points along the line, and a hybrid's gap or moments there can be false. The DFT code warned of unconfirmed_nonmagnetic_state in r²SCAN.", "r²SCAN": 1.42, "HSE06": 1.75, "dielectric-dependent r²SCAN hybrid": 1.62}, {"member": "BAs", "note": "In r²SCAN this cell has little or no gap, so its energy and structure may depend on the few k-points along the line, and a hybrid's gap or moments there can be false.", "r²SCAN": 1.35, "HSE06": 1.53, "dielectric-dependent r²SCAN hybrid": 1.43}, {"member": "ZnS", "r²SCAN": 0.98, "HSE06": 1.24, "dielectric-dependent r²SCAN hybrid": 1.25}, {"member": "Si", "r²SCAN": 0.51, "HSE06": 0.54, "dielectric-dependent r²SCAN hybrid": 0.54}, {"member": "GaP", "note": "In r²SCAN this cell has little or no gap, so its energy and structure may depend on the few k-points along the line, and a hybrid's gap or moments there can be false. A core is split or spread over 7 Å, so its parts lie nearer to the other dislocation than its middle does, and its energy depends on this cell more than a compact one's.", "r²SCAN": 1.85, "HSE06": 2.23, "dielectric-dependent r²SCAN hybrid": 2.35}, {"member": "AlP", "r²SCAN": 1.66, "HSE06": 1.79, "dielectric-dependent r²SCAN hybrid": 1.73}, {"member": "ZnSe", "r²SCAN": 0.77, "HSE06": 0.84, "dielectric-dependent r²SCAN hybrid": 0.86}, {"member": "GaAs", "note": "In r²SCAN this cell has little or no gap, so its energy and structure may depend on the few k-points along the line, and a hybrid's gap or moments there can be false. The DFT code warned of uneven_filling in the dielectric-dependent r²SCAN hybrid.", "r²SCAN": 0.96, "HSE06": 1.36, "dielectric-dependent r²SCAN hybrid": 1.37}, {"member": "Ge", "note": "In r²SCAN this cell has little or no gap, so its energy and structure may depend on the few k-points along the line, and a hybrid's gap or moments there can be false. The DFT code warned of gap_may_close in the dielectric-dependent r²SCAN hybrid.", "r²SCAN": 0.34, "HSE06": 0.55, "dielectric-dependent r²SCAN hybrid": 0.48}, {"member": "AlAs", "note": "In r²SCAN this cell has little or no gap, so its energy and structure may depend on the few k-points along the line, and a hybrid's gap or moments there can be false. A core is split or spread over 7 Å, so its parts lie nearer to the other dislocation than its middle does, and its energy depends on this cell more than a compact one's.", "r²SCAN": 1.78, "HSE06": 1.83, "dielectric-dependent r²SCAN hybrid": 1.82}, {"member": "InP", "note": "In r²SCAN this cell has little or no gap, so its energy and structure may depend on the few k-points along the line, and a hybrid's gap or moments there can be false.", "r²SCAN": 0.97, "HSE06": 1.13, "dielectric-dependent r²SCAN hybrid": 1.06}, {"member": "InAs", "note": "In r²SCAN this cell has little or no gap, so its energy and structure may depend on the few k-points along the line, and a hybrid's gap or moments there can be false.", "r²SCAN": 0.08, "HSE06": 0.36, "LAK": 0.26}, {"member": "ZnTe", "r²SCAN": 0.91, "HSE06": 0.93, "dielectric-dependent r²SCAN hybrid": 1.02}, {"member": "GaSb", "note": "In r²SCAN this cell has little or no gap, so its energy and structure may depend on the few k-points along the line, and a hybrid's gap or moments there can be false. The DFT code warned of gap_may_close in the dielectric-dependent r²SCAN hybrid.", "r²SCAN": 0.39, "HSE06": 0.78, "dielectric-dependent r²SCAN hybrid": 0.52}, {"member": "AlSb", "note": "A core is split or spread over 8 Å, so its parts lie nearer to the other dislocation than its middle does, and its energy depends on this cell more than a compact one's.", "r²SCAN": 1.34, "HSE06": 1.37, "dielectric-dependent r²SCAN hybrid": 1.33}, {"member": "CdTe", "r²SCAN": 0.28, "HSE06": 0.35, "dielectric-dependent r²SCAN hybrid": 0.35}], "agreement": {"margin": 0.03, "all methods": {"on_each_member's_sign": {"agree": 19, "disagree": 0}, "on_each_pair's_order": {"agree": 160, "disagree": 5, "too_close_to_tell": 6}}, "HSE06 against r²SCAN": {"on_each_member's_sign": {"agree": 19, "disagree": 0}, "on_each_pair's_order": {"agree": 160, "disagree": 4, "too_close_to_tell": 7}, "mean_difference": 0.168, "mean_absolute_difference_as_percent_of_the_mean_size": 14.7, "mean_absolute_difference_in_changes_between_members_as_percent_of_their_mean_size": 18.2}, "dielectric-dependent r²SCAN hybrid against r²SCAN": {"on_each_member's_sign": {"agree": 18, "disagree": 0}, "on_each_pair's_order": {"agree": 144, "disagree": 3, "too_close_to_tell": 6}, "mean_difference": 0.149, "mean_absolute_difference_as_percent_of_the_mean_size": 12.3, "mean_absolute_difference_in_changes_between_members_as_percent_of_their_mean_size": 19.4}}}]}